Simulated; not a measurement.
{"formula": "Ba2Nb2O7", "space_group": "Cmc2_1", "property": "orbital make-up of the electronic states", "method": {"name": "r²SCAN, with Löwdin's projections of the states", "program": "our DFT code", "known_error": "In our tests on 61 crystals, our DFT code and VASP agreed within 0.05 eV on a centre and 1 point on a share nine times in ten, but another choice of orbitals often changes a share by 10 to 60% of itself, and typically moves a centre by 0.1 eV, or by 0.3 for an early metal's d and 0.7 for a metal's p."}, "notes": ["Our DFT code projects the states on free atoms' orbitals, made orthogonal by Löwdin's method, and our own script averages over energy, so counts and shares are approximate.", "A shell's centre is the mean energy of the middle 80% of its filled states, over all its element's atoms, and its marks are the means around their 10% and 90% points. Its count includes its share of the bonds, so a formally empty shell has one too.", "What a shell has below the lowest energy that is counted, as in the 2s bands of N, O and F, is left out, so its count can be short.", "Energies are from the valence-band top, and states are counted down to −12 eV, or −17 for Ba 5p. A shell may have gaps between its marks, so its centre is a mean and needn't be a level. Weight in a distant band can pull a mark far out, and the centre too.", "The shares of the highest filled and the lowest empty state are means over any states that are degenerate with them. Those within 0.3 eV can differ, since a flatter band nearby can outweigh that state.", "The rest of the states lies in shells that aren't named, such as most elements' outer s, or in no orbital, as between the atoms. Most metals' empty p shells aren't projected on, so their neighbours' counts and shares take in part of that weight.", "The empty d shell of Ba is projected on for the shares, and not for the counts.", "The d shell of Ba is wide enough to take in part of the neighbours' states, so its weight in the filled states can be too high.", "These states are calculated without spin–orbit coupling, which would split Ba 5p.", "The remaining notes are on the crystal's structure and ground state.", "In a wide-gap oxide of Ti, V, Nb, Ta, Mo or W, the gap in r²SCAN is typically 0 to 15% below the measured edge of absorption, by our tests."], "structure": {"cell": {"a": 4.018, "b": 27.274, "c": 6.018}, "sites": [["Ba", "4a", 0, 0.0514, 0], ["Ba", "4a", 0, 0.2008, 0.4281], ["Nb", "4a", 0, 0.3364, 0.4514], ["Nb", "4a", 0, 0.4389, 0.9934], ["O", "4a", 0, 0.0531, 0.5241], ["O", "4a", 0, 0.1528, 0.9835], ["O", "4a", 0, 0.2873, 0.6638], ["O", "4a", 0, 0.2968, 0.2121], ["O", "4a", 0, 0.3906, 0.7827], ["O", "4a", 0, 0.403, 0.2787], ["O", "4a", 0, 0.4942, 0.7898]], "relaxed_in": "r²SCAN", "starting_structure": "a guess, made by putting other elements into another crystal's structure, and relaxing or resizing it with learned potentials"}, "values": {"filled_shells": {"Ba 5p": {"electrons_per_atom": 5.9, "centre_eV": -10.11, "lower_mark_eV": -10.3, "upper_mark_eV": -8.5}, "Nb 4d": {"electrons_per_atom": 2.6, "centre_eV": -3.33, "lower_mark_eV": -4.4, "upper_mark_eV": -2.0}, "O 2p": {"electrons_per_atom": 5.0, "centre_eV": -2.0, "lower_mark_eV": -4.0, "upper_mark_eV": -0.6}}, "shares_within_0.3_eV_of_the_valence_band_top_percent": {"O 2p": 97, "Ba 5d": 1, "the rest": 2}, "shares_within_0.3_eV_of_the_conduction_band_bottom_percent": {"Nb 4d": 78, "O 2p": 18, "Ba 5d": 3, "the rest": 2}, "shares_of_the_highest_filled_state_percent": {"O 2p": 98, "Ba 5d": 1, "the rest": 1}, "shares_of_the_lowest_empty_state_percent": {"Nb 4d": 79, "O 2p": 16, "Ba 5d": 4, "the rest": 1}}, "ground_state": {"method": "r²SCAN", "program": "our DFT code", "energy_above_hull_meV_per_atom": 10, "magnetic_order": "none"}, "notes_on_the_results": {"notes": ["The highest energy at which Ba 5p holds most of the states is −9.64 eV, and the next band begins 4.65 eV above that."]}, "run_times": {"this_property": ["Our DFT code, r²SCAN single point with density of states, 2 runs (22 atoms, 196 k-points, 1,764-point k-mesh for the density of states): 2.8 to 4.5 min each on 16 vCPUs.", "Of these, the runs added for the analysis of the shells used 45 vCPU-minutes.", "Of these, the runs added for the analysis of the band edges used 71 vCPU-minutes."]}}